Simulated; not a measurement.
{"property": "local vibrational modes of a defect", "host": "hexagonal La₂O₃", "formula": "La2O3", "defect": "Al on a site of La paired with Si on a site of La", "symbol": "Al_La–Si_La", "charge": "-1", "space_group_of_the_host": "P-3m1", "series": ["Local modes of Al on a site of La paired with another defect, in hexagonal La₂O₃", "Local modes of Al_La–Si_La in hexagonal La₂O₃, by charge", "Local modes of Al_La–Si_La(-1) across hosts"], "method": "Every value is calculated by DFT, and not measured, in the plane-wave PAW program VASP 6.6.1, and is in the meta-GGA r²SCAN unless it's under another method's name. The cell has 70 sites, on the lattice of r²SCAN in our DFT code, with one mean-value k-point, a cutoff of 500 eV and the PAW files Al, La_GW, O_GW_new and Si. Its charge has a uniform background, and its forces no correction for that. Each run began with a rough one in PBEsol, from neutral atoms, whose mismatch in charge can set off a BRMIX warning there. The form and spin that it starts from were the lowest at this charge in HSE06, in a search of many sites, shapes and spins in our DFT code, on an earlier build, in which this charge is stable for some Fermi levels. That leaves out states whose carrier spreads into the host's bands. Such a search misses a lower form in about 4% of cases. r²SCAN relaxed that start, and moved each light atom (Si#2 and Al#1) by ±0.02 Å along three axes. The other force constants began as the perfect supercell's in r²SCAN, with guessed springs for new bonds. Those that a local mode needs were then calculated, by further moves along it, until at least 95% of it lay along calculated moves. That analysis is by our own code. To compare methods, the screened hybrid HSE06 and the GGAs PBEsol and RPBE were each set to relax the defect in that cell, and to move it there along the highest of those modes, up to three (only the highest of a degenerate set), allowing for a small change in their shape. All keep that one lattice. Each method's own would change its values. There is no dispersion term, spin–orbit coupling, temperature or zero-point expansion of the lattice.", "lab_check": "For modes of heavier atoms, r²SCAN passed a check against 45 measured lines in semiconductors, with none in an oxide. It found no mode for one. Its harmonic values of the rest were 2.0% off on average and 9% at worst, and its changes between defects in one host were 8% off, with the right sign in 269 of the 270 that were over 3%. HSE06 was about 2% off, and PBEsol and RPBE 3 to 4% too low. Over both H and heavier atoms, 45 isotope shifts were 4.6% off. Most of the measured lines were read in abstracts, reviews and tables, and no mode in a gap of the host's bands was among them.", "known_error": "In 95 defects in oxides, nitrides and other crystals with wide gaps, a cell of about twice this size changed local modes by 0.5% on average and 2.6% at most, but for one that relaxed otherwise. A 2×2×2 k-mesh changed those of about 120 defects by 0.2% on average and 3% at most. Harder PAW files at 950 eV changed 115 defects' modes by 0.5% on average and 7% at most. Moving every atom changed three defects' by at most 0.2%. A mode near a band's edge can count as local in one cell and not in another, and one can be missed if it's weakly localised, above all in a gap, or if it lies mostly on a displaced neighbour. Under 1,000 cm⁻¹ HSE06's values, which come from its forces, are now and then rough. ", "definitions": "A local mode here lies outside the perfect crystal's phonon bands (over 1% above their top, or in a gap and 2.5% clear of them), and has at least 30% of its kinetic energy on the light atoms and their neighbours. The defect's other atoms may have modes of their own, which are given apart, and only where they were calculated and lie over 2% above the bands. The point group is that of the atoms within about 3 Å of the defect, to 0.05 Å. Modes that it makes degenerate are given as one, at their mean, since the cell's shape and its k-points can split them, and can lower the point group too. Wavenumbers are harmonic unless they're called anharmonic, and are for each element's commonest isotope. Whether a mode shows in infrared absorption or Raman scattering isn't calculated. A light atom's force constants and own wavenumbers are with every other atom held, along its three principal axes, and aren't lines of a spectrum. Its quartiles are those of the wavenumbers among which its kinetic energy along that axis is shared once all atoms move. Inside the host's bands these are rough, since they rest mostly on the perfect crystal's force constants, and are no sharp lines. A small v is a vacancy.", "notes": ["In the search r²SCAN preferred a somewhat different structure, so in r²SCAN this one may be metastable.", "In the run with a net spin of 2 μB the energy stopped changing before the density was self-consistent, so that energy is rough."], "structure_in_r²SCAN": {"shape": "One Al lies 0.89 Å from a 7-fold site of La, with 4 O at 1.77 to 1.82 Å. One Si lies 0.95 Å from a 7-fold site of La, with 3 O at 1.71 to 1.78 Å. Those two atoms are 4.91 Å apart. Of the host's other atoms, these have drawn together: La–O from 3.68 to 2.49 Å, O–La from 3.68 to 2.81 Å, O–La from 3.68 to 2.76 Å and La–La from 5.45 to 4.56 Å. Of the host's other atoms, these have drawn apart: La–O from 2.45 to 4.20 Å.", "point_group": "C1", "atoms_Å": {"Al#1": "0.000 0.000 0.000", "Si#2": "2.782 -3.845 1.270", "O#3": "3.690 -2.740 0.334", "O#4": "2.264 -5.191 0.337", "O#5": "-0.124 -1.718 0.388", "O#6": "4.106 -4.601 2.191", "O#7": "-1.530 0.905 0.218", "O#8": "1.552 0.885 0.214", "O#9": "0.014 -0.007 -1.816", "O#10": "1.918 -3.347 -2.418", "La#11": "0.357 -2.263 3.102", "O#12": "0.000 -2.321 -4.966"}, "largest_force_left_eV/Å": 0.009}, "electrons_in_r²SCAN": {"net_spin_μB": 0, "least_gap_within_one_spin_at_the_k_point_eV": 2.18, "energies_of_other_net_spins_above_it_unrelaxed_eV": {"2 μB": 2.47}}, "top_of_the_host's_phonon_bands_in_r²SCAN": "552 cm⁻¹, from the force constants of a perfect cell of 120 sites. Those lack the long-range field of the longest longitudinal optical waves, which may lie higher, or in a gap. Without that field a gap among the optical bands can also close, and a mode in it then isn't listed.", "local_modes": [{"r²SCAN_wavenumber_cm⁻¹": 721, "degeneracy": 1, "lies": "31% above the host's phonon bands", "motion": "It mainly stretches O#5–Al#1.", "shares_of_its_kinetic_energy": {"O#5": 0.43, "Al#1": 0.35, "O#3": 0.09, "Si#2": 0.05, "O#8": 0.02}, "moves_for_a_longest_of_1": {"Al#1": "0.10 0.67 -0.12", "Si#2": "0.17 0.12 -0.16", "O#3": "-0.23 -0.27 0.27", "O#4": "-0.01 0.03 0.05", "O#5": "-0.12 -0.96 0.26", "O#6": "-0.10 0.04 -0.02", "O#7": "0.08 -0.10 -0.01", "O#8": "-0.19 -0.14 -0.03", "O#10": "-0.05 -0.02 0.01"}, "changes_of_bonds_with_those_moves": {"Si#2–O#3": -0.71, "Al#1–O#5": 1.69, "Al#1–O#7": -0.36, "Al#1–O#8": -0.63}, "direction_of_Al#1's_move": "80° from the c axis", "isotopes_in_r²SCAN": [{"change": "³⁰Si in place of ²⁸Si at Si#2", "wavenumber_cm⁻¹": 720, "shift_cm⁻¹": -0.9}, {"change": "¹⁸O in place of ¹⁶O at O#5", "wavenumber_cm⁻¹": 709, "shift_cm⁻¹": -11.8}], "by_method_cm⁻¹": {"r²SCAN": 721, "HSE06": 723, "PBEsol": 691, "RPBE": 694}, "methods'_range_as_%_of_their_mean": 4.5}, {"r²SCAN_wavenumber_cm⁻¹": 701, "degeneracy": 1, "lies": "27% above the host's phonon bands", "motion": "It mainly stretches O#3–Si#2.", "shares_of_its_kinetic_energy": {"O#3": 0.46, "Si#2": 0.33, "O#5": 0.08, "Al#1": 0.06, "O#4": 0.02}, "moves_for_a_longest_of_1": {"Al#1": "0.03 0.27 -0.06", "Si#2": "-0.38 -0.45 0.25", "O#3": "0.51 0.61 -0.60", "O#4": "0.08 0.17 0.09", "O#5": "-0.05 -0.41 0.10", "O#6": "0.11 -0.03 0.04", "O#8": "-0.01 -0.06 0.00", "O#10": "0.09 0.08 0.01"}, "changes_of_bonds_with_those_moves": {"Si#2–O#3": 1.63, "Si#2–O#4": -0.54, "Al#1–O#5": 0.7, "Al#1–O#7": -0.11, "Al#1–O#8": -0.19}, "direction_of_Si#2's_move": "67° from the c axis", "isotopes_in_r²SCAN": [{"change": "³⁰Si in place of ²⁸Si at Si#2", "wavenumber_cm⁻¹": 693, "shift_cm⁻¹": -7.8}, {"change": "¹⁸O in place of ¹⁶O at O#3", "no_value": "It then mixes with other modes, or no longer counts as local."}], "by_method_cm⁻¹": {"r²SCAN": 701, "HSE06": 706, "PBEsol": 664, "RPBE": 672}, "methods'_range_as_%_of_their_mean": 6.2}, {"r²SCAN_wavenumber_cm⁻¹": 686, "degeneracy": 1, "lies": "24% above the host's phonon bands", "motion": "It mainly stretches O#4–Si#2.", "shares_of_its_kinetic_energy": {"O#4": 0.53, "Si#2": 0.31, "O#3": 0.04, "O#6": 0.03}, "moves_for_a_longest_of_1": {"Al#1": "0.09 0.05 0.02", "Si#2": "0.00 0.42 0.40", "O#3": "0.13 0.11 -0.20", "O#4": "-0.25 -0.74 -0.62", "O#5": "-0.05 -0.16 0.02", "O#6": "0.18 -0.14 0.05", "O#7": "-0.12 0.08 0.02", "O#9": "-0.01 -0.01 -0.11", "O#10": "0.00 -0.08 0.01"}, "changes_of_bonds_with_those_moves": {"Si#2–O#3": 0.2, "Si#2–O#4": 1.54, "Si#2–O#6": 0.19, "Al#1–O#5": 0.21, "Al#1–O#7": 0.19, "Al#1–O#8": -0.13, "Al#1–O#9": 0.13}, "direction_of_Si#2's_move": "46° from the c axis", "isotopes_in_r²SCAN": [{"change": "³⁰Si in place of ²⁸Si at Si#2", "wavenumber_cm⁻¹": 679, "shift_cm⁻¹": -6.5}, {"change": "¹⁸O in place of ¹⁶O at O#4", "wavenumber_cm⁻¹": 665, "shift_cm⁻¹": -21.1}], "by_method_cm⁻¹": {"r²SCAN": 686, "HSE06": 699, "PBEsol": 647, "RPBE": 656}, "methods'_range_as_%_of_their_mean": 7.7}, {"r²SCAN_wavenumber_cm⁻¹": 678, "degeneracy": 1, "lies": "23% above the host's phonon bands", "motion": "It mainly stretches O#7–Al#1.", "shares_of_its_kinetic_energy": {"O#7": 0.51, "Al#1": 0.35, "O#8": 0.04, "O#9": 0.02}, "moves_for_a_longest_of_1": {"Al#1": "0.62 -0.16 0.01", "Si#2": "-0.02 -0.05 -0.08", "O#3": "0.01 -0.07 0.05", "O#4": "0.05 0.12 0.10", "O#5": "-0.06 -0.08 0.03", "O#7": "-0.84 0.50 0.19", "O#8": "-0.26 -0.11 -0.05", "O#9": "-0.02 -0.01 -0.21"}, "changes_of_bonds_with_those_moves": {"Si#2–O#4": -0.25, "Al#1–O#7": 1.61, "Al#1–O#8": -0.74, "Al#1–O#9": 0.22}, "direction_of_Al#1's_move": "89° from the c axis", "isotopes_in_r²SCAN": [{"change": "¹⁸O in place of ¹⁶O at O#7", "no_value": "It then mixes with other modes, or no longer counts as local."}]}, {"r²SCAN_wavenumber_cm⁻¹": 657, "degeneracy": 1, "lies": "19% above the host's phonon bands", "motion": "It mainly stretches O#8–Al#1.", "shares_of_its_kinetic_energy": {"O#8": 0.45, "O#9": 0.27, "Al#1": 0.1, "O#5": 0.09, "O#7": 0.06}, "moves_for_a_longest_of_1": {"Al#1": "-0.31 -0.12 0.15", "Si#2": "0.02 -0.01 -0.05", "O#3": "-0.04 -0.02 0.05", "O#4": "0.02 0.05 0.05", "O#5": "-0.07 -0.41 0.12", "O#7": "-0.30 0.20 0.09", "O#8": "0.85 0.48 0.21", "O#9": "0.01 -0.07 -0.77"}, "changes_of_bonds_with_those_moves": {"Al#1–O#5": 0.26, "Al#1–O#7": 0.15, "Al#1–O#8": 1.3, "Al#1–O#9": 0.93}}, {"r²SCAN_wavenumber_cm⁻¹": 609, "degeneracy": 1, "lies": "10% above the host's phonon bands", "motion": "It mainly stretches O#9–Al#1.", "shares_of_its_kinetic_energy": {"Al#1": 0.32, "O#9": 0.29, "O#8": 0.11, "O#7": 0.05, "O#10": 0.03, "O#5": 0.03}, "moves_for_a_longest_of_1": {"Al#1": "0.10 0.18 0.78", "Si#2": "0.00 -0.05 0.00", "O#3": "-0.01 0.02 -0.05", "O#4": "0.00 0.04 0.04", "O#5": "0.04 0.22 -0.19", "O#7": "0.31 -0.24 -0.17", "O#8": "-0.48 -0.31 -0.21", "O#9": "-0.01 -0.18 -0.98", "O#10": "-0.26 0.21 -0.02", "O#12": "0.00 0.12 0.10"}, "changes_of_bonds_with_those_moves": {"Al#1–O#5": -0.25, "Al#1–O#7": -0.51, "Al#1–O#8": -0.86, "Al#1–O#9": 1.77}, "direction_of_Al#1's_move": "15° from the c axis", "isotopes_in_r²SCAN": [{"change": "¹⁸O in place of ¹⁶O at O#9", "wavenumber_cm⁻¹": 597, "shift_cm⁻¹": -11.9}]}, {"r²SCAN_wavenumber_cm⁻¹": 569, "degeneracy": 1, "lies": "3% above the host's phonon bands, but so near them that the longest longitudinal optical waves, which the cell lacks, may reach it", "motion": "It mainly stretches O#6–Si#2.", "shares_of_its_kinetic_energy": {"O#6": 0.41, "Si#2": 0.26, "O#4": 0.03}, "moves_for_a_longest_of_1": {"Si#2": "-0.46 0.24 -0.31", "O#3": "0.06 -0.09 0.11", "O#4": "0.18 -0.02 0.16", "O#6": "0.78 -0.48 0.39", "O#7": "0.03 -0.09 0.01", "O#8": "-0.01 0.00 -0.05", "O#9": "0.08 0.06 0.00", "O#10": "-0.07 0.07 -0.04"}, "changes_of_bonds_with_those_moves": {"Si#2–O#3": -0.17, "Si#2–O#4": -0.24, "Si#2–O#6": 1.59, "Al#1–O#7": -0.11}, "direction_of_Si#2's_move": "59° from the c axis", "isotopes_in_r²SCAN": [{"change": "³⁰Si in place of ²⁸Si at Si#2", "wavenumber_cm⁻¹": 565, "shift_cm⁻¹": -4.8}, {"change": "¹⁸O in place of ¹⁶O at O#6", "wavenumber_cm⁻¹": 558, "shift_cm⁻¹": -11.8}]}], "light_atoms_in_r²SCAN": [{"atom": "Si#2", "neighbours_Å": {"O#3": 1.71, "O#4": 1.717, "O#6": 1.781}, "principal_axes": [{"axis": "0.51 0.86 -0.07", "force_constant_eV/Å²": 26.4, "own_wavenumber_cm⁻¹": 507, "quartiles_cm⁻¹": [270, 390, 700]}, {"axis": "0.42 -0.33 -0.85", "force_constant_eV/Å²": 23.1, "own_wavenumber_cm⁻¹": 474, "quartiles_cm⁻¹": [240, 440, 690]}, {"axis": "0.75 -0.40 0.53", "force_constant_eV/Å²": 15.4, "own_wavenumber_cm⁻¹": 387, "quartiles_cm⁻¹": [170, 320, 570]}]}, {"atom": "Al#1", "neighbours_Å": {"O#5": 1.766, "O#7": 1.791, "O#8": 1.8, "O#9": 1.816}, "principal_axes": [{"axis": "-0.20 -0.95 0.23", "force_constant_eV/Å²": 28.1, "own_wavenumber_cm⁻¹": 532, "quartiles_cm⁻¹": [270, 460, 720]}, {"axis": "-0.98 0.20 -0.02", "force_constant_eV/Å²": 25.2, "own_wavenumber_cm⁻¹": 504, "quartiles_cm⁻¹": [290, 440, 680]}, {"axis": "0.03 0.23 0.97", "force_constant_eV/Å²": 19.9, "own_wavenumber_cm⁻¹": 448, "quartiles_cm⁻¹": [290, 420, 610]}]}], "bonds_by_method_Å": {"mean from Si#2 to O#3 and O#4": {"r²SCAN": 1.714, "HSE06": 1.711, "PBEsol": 1.733, "RPBE": 1.732}, "mean from Al#1 to O#5, O#7, O#8 and O#9": {"r²SCAN": 1.793, "HSE06": 1.793, "PBEsol": 1.806, "RPBE": 1.808}}, "host_crystal": {"primitive_cell_Å": ["3.9352 0.0000 0.0000", "-1.9676 3.4080 0.0000", "0.0000 0.0000 6.1270"], "supercell_matrices": {"70 sites": [[2, -1, 0], [-1, -3, -1], [1, 3, -1]]}}, "run_times": ["r²SCAN relaxation, force constants and local modes, in VASP, in the small cell (70 atoms): 21,814 s on 16 vCPUs (Intel Xeon).", "HSE06 relaxation and displacements, in VASP, in the small cell (70 atoms): 11,325 s on 32 vCPUs (AMD EPYC).", "PBEsol relaxation and displacements, in VASP, in the small cell (70 atoms): 5,914 s on 16 vCPUs (AMD EPYC).", "RPBE relaxation and displacements, in VASP, in the small cell (70 atoms): 3,000 s on 16 vCPUs (AMD EPYC).", "r²SCAN single point at another spin, in VASP, in the small cell (70 atoms): 521 s on 16 vCPUs (AMD EPYC)."]}